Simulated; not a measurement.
{"reaction": "Ru(cod)(CO)3 + OH → Ru(cyclo[CH2CH2CHCHCH2CHCHCH])(CO)3 + H2O", "what": "Abstraction in the gas: OH takes H from C.", "abbreviations": {"cod": "1,5-cyclooctadiene, C8H12"}, "about": "One reaction of two uncharged molecules in the gas. The first is a precursor for atomic layer or chemical vapour deposition, a fragment of one or the product of its earlier exchanges, and the other a co-reactant, etchant, by-product or radical that it may meet. Such reactions run where doses overlap, and are only analogues of those on a surface. The reaction was listed by rule, so the same pair may react faster in another way, and its molecules may never have been made. Each is taken as a monomer, though some, such as BH3 and many of Al's, dimerise. Formulas show which atoms are joined, and no multiple bonds.", "method": {"program": "PySCF 2.15.1, in Gaussian basis sets with density fitting. Elements beyond Kr have scalar-relativistic core potentials, and lighter ones no relativity.", "search": "The learned potential OrbMol-v2 searched each molecule's shapes, conformers and spins. It sought the path from random guesses with the bonds half made, and by drawing the free molecules together, and followed each saddle down on both sides. Isomers of one complex are taken to interconvert freely.", "structures": "The lowest few forms of each molecule and the lowest path's saddles were relaxed in ωB97X-D3(BJ), in def2-TZVP with def2-SVP on C and H. So were that path's intermediates, and the reactants' complex and the deepest one where the potential binds them by over 34 kJ/mol, in one whole spin. That functional also gave the harmonic vibrations (by finite differences), the dipoles, the Mayer bond orders and the Hirshfeld charges, whose free atoms are spherical, spin-restricted Hartree–Fock ones.", "energies": "Single points on those structures in def2-TZVPD, with no counterpoise correction. ωB97M-V is the main method, and each molecule has the spin that is lowest in it. Open shells are unrestricted, and so is a singlet saddle, pair's complex or molecule with a partly filled d shell, where ωB97X-D3(BJ) finds that lower. Those states were tested for stability only in that functional, from which the others start. The d⁰ molecules of Cr, Ru and Os were tested too, unless a doubt says otherwise, but are taken as open shells only where all four functionals prefer that by 8 kJ/mol or more, since exact exchange favours it. Other singlet molecules are restricted and untested. r²SCAN has no exact exchange, and usually puts barriers too low. Spin–orbit coupling is left out, but for the levels of free O, OH and halogen atoms, which are from separate first-order PBE0 runs in our DFT code.", "thermal_terms": "Ideal gases at 1 bar, of rigid rotors with unscaled harmonic vibrations, each in one conformer. The entropy of modes under about 100 cm⁻¹ is damped by Grimme's formula. All the methods share these terms.", "rates": "Transition-state theory from the free reactants over each saddle, with Eckart's tunnelling. That is in series with their meeting, as hard spheres 5 Å across, and with the products' parting, by detailed balance with such a meeting (or for a single product, with its falling apart at kT/h). They're forward rates, in the limit of high pressure, with any complex in a steady state. An error of 10 kJ/mol changes one eightfold at 300 °C. The shared entropies' error can be tenfold too, and isn't in the spread."}, "known_errors": ["Against measurements on small molecules, ωB97M-V missed three of our five marks. Its reaction enthalpies are off by 7 kJ/mol on average (8%) in 27 cases with no transition metal, which passed, and by 20 (24%) in 14 with one, which missed. Its 16 rates of abstraction are off threefold on average, which passed. Its 12 other rates are off twentyfold, and their changes between like cases by 106%, which missed. The worst are its only two of transition metals: Ti(NMe2)4 with NH3 is ten million times too slow, for no known reason, and Fe(CO)4 with H2, which changes spin, 20,000 times too fast. Its 20 activation energies are off by 7 kJ/mol (42%), which missed. In that order CCSD(T), which lacks that Ti case, is off by 6%, 16%, elevenfold, eightfold and 21%. Four more cases have no calculated rate. Nearly all the rates are of silanes and germanes, and none is of Mo, W, Ru, Rh or Ir, nor of an exchange between centres, a silylation, an addition to an oxo or a transfer of O.", "In 47 random cases with a rate, most of them small, a separate search from other random starts gave one over ten times higher in 1 (2%), by 300,000 times, and over ten times lower in 2.", "DFT refines only the potential's lowest saddle for a stage, unless that fails. "], "molecules": {"Ru(cod)(CO)3": {"spin": "singlet", "reacting_bonds": ["C–H 1.10 Å, order 0.94"], "charges_e": ["Ru +0.27", "C -0.07"], "dipole_D": 3.05, "symmetry_number": 1}, "OH": {"spin": "doublet", "dipole_D": 1.75, "symmetry_number": 1}, "Ru(cyclo[CH2CH2CHCHCH2CHCHCH])(CO)3": {"spin": "doublet", "charges_e": ["Ru +0.29"], "dipole_D": 2.58, "symmetry_number": 1}, "H2O": {"spin": "singlet", "reacting_bonds": ["O–H 0.96 Å, order 1.00"], "dipole_D": 2.05, "symmetry_number": 2}}, "reaction_enthalpy_at_298_K_kJ_mol": {"ωB97M-V": -136.9, "PW6B95-D3(BJ)": -143.7, "PBE0-D3(BJ)": -135.1, "r²SCAN-D4": -141.7, "range": "8.6 kJ/mol, 6% of their mean size", "signs": "agree"}, "of_which_zero_point_kJ_mol": -2.9, "reaction_entropy_at_298_K_J_mol_K": 14.2, "ωB97M-V_reaction_free_energy_at_1_bar_kJ_mol": {"100 °C": -142.1, "200 °C": -143.5, "300 °C": -144.9, "400 °C": -146.3}, "paths": [{"whole_spin": "doublet", "tries": 208, "path": "The lowest that one search found. A lower one may exist.", "another_search": "Those tries were in two searches, and the other's path is 1.1 powers of ten slower at 300 °C in ωB97M-V.", "stages": [{"saddle_between": "the reactants' complex and the products' complex, by descents on the potential, whose saddle is like this one", "imaginary_mode_cm-1": "1265i", "enthalpy_over_the_free_reactants_at_298_K_kJ_mol": {"ωB97M-V": -24.5, "PW6B95-D3(BJ)": -34.1, "PBE0-D3(BJ)": -28.4, "r²SCAN-D4": -51.5, "range": "27.0 kJ/mol, 78% of their mean size", "signs": "agree"}, "of_which_zero_point_kJ_mol": -7.3, "entropy_at_298_K_J_mol_K": -141.2, "parting": ["C–H 1.28 Å, order 0.59"], "forming": ["O–H 1.34 Å, order 0.37"], "other_bonds_between_the_two": ["Ru–O 2.61 Å, order 0.31"], "charge_on_the_first_reactants_atoms_e": 0.29, "spin_on_them": 0.8, "structure_Å": "Ru 0.00 0.00 0.00; C -1.20 -1.94 0.17; H -0.84 -2.59 -0.63; C -2.14 -0.98 -0.17; H -2.36 -0.87 -1.24; C -3.13 -0.31 0.78; H -4.06 -0.13 0.21; H -3.40 -1.02 1.57; C -2.61 1.03 1.29; H -2.28 1.59 0.18; H -3.34 1.72 1.74; C -1.31 1.04 1.91; H -0.93 2.05 2.14; C -0.47 -0.03 2.23; H 0.45 0.27 2.75; C -1.01 -1.40 2.66; H -0.39 -1.75 3.50; H -2.01 -1.26 3.08; C -1.02 -2.49 1.58; H -1.82 -3.23 1.78; H -0.08 -3.06 1.60; C 0.21 -0.13 -1.90; O 0.35 -0.26 -3.02; C 1.49 -1.09 0.47; O 2.39 -1.74 0.75; C 0.92 1.71 0.05; O 1.55 2.66 0.09; O -1.61 1.81 -0.96; H -2.15 1.59 -1.73"}], "lowest_complexes_found": [{"what": "the reactants' complex", "enthalpy_over_the_free_reactants_at_298_K_kJ_mol": {"ωB97M-V": -125.0, "PW6B95-D3(BJ)": -137.0, "PBE0-D3(BJ)": -119.5, "r²SCAN-D4": -131.0, "range": "17.5 kJ/mol, 14% of their mean size", "signs": "agree"}, "entropy_at_298_K_J_mol_K": -117.0, "parting": ["C–H 1.10 Å, order 0.92"], "forming": ["O–H 2.22 Å, order 0.00"], "other_bonds_between_the_two": ["Ru–O 2.04 Å, order 0.76"], "charge_on_the_first_reactants_atoms_e": 0.31, "spin_on_them": 0.97}]}], "rates": {"°C": [100, 200, 300, 400], "log10_rate_constant_cm3_per_molecule_and_s": {"ωB97M-V": [-10.4, -10.9, -11.2, -11.4], "PW6B95-D3(BJ)": [-9.5, -9.9, -10.4, -10.6], "PBE0-D3(BJ)": [-9.9, -10.5, -10.9, -11.1], "r²SCAN-D4": [-9.3, -9.2, -9.3, -9.5], "range": [1.1, 1.7, 1.9, 1.9]}, "ωB97M-V_log10_chance_per_collision": [-1.1, -1.7, -2.0, -2.2], "ωB97M-V_limited_at_300_°C_by": "a saddle", "ωB97M-V_tunnelling_factor_at_the_highest_saddle": [1.0, 1.0, 1.0, 1.0]}, "doubts": ["Some of these results are doubtful; see the notes after them."], "notes_on_the_results": {"doubts": ["Its highest saddle lies below the free reactants in electronic energy, where transition-state theory overstates the rate. No barrier was sought on the way into the complex before it."]}, "run_times": ["search over shapes, conformers and spins, with the learned potential OrbMol-v2, 2 runs (26 to 27 atoms): 126 to 179 s each on 16 vCPUs (AMD EPYC).", "ωB97X-D3(BJ) relaxations and vibrations, and single points in four functionals, in PySCF, 2 runs (26 to 27 atoms): 4,541 to 7,432 s each on 16 vCPUs (AMD EPYC).", "search over shapes, conformers and spins, with the learned potential OrbMol-v2, 2 runs (2 to 3 atoms): 9 to 13 s each on 4 vCPUs (Intel Xeon).", "ωB97X-D3(BJ) relaxations and vibrations, and single points in four functionals, in PySCF, 2 runs (2 to 3 atoms): 7 to 18 s each on 4 vCPUs (AMD EPYC).", "search for a reaction's path, with the learned potential OrbMol-v2, 2 runs (29 atoms): 1,179 to 2,287 s each on 16 vCPUs (AMD EPYC, Intel Xeon).", "ωB97X-D3(BJ) saddle search and vibrations, and single points in four functionals, in PySCF, 2 runs (29 atoms): 6,787 to 7,643 s each on 16 vCPUs (AMD EPYC, Intel Xeon).", "ωB97X-D3(BJ) relaxation of a complex, its vibrations, and single points in four functionals, in PySCF (29 atoms): 6,916 s on 16 vCPUs (AMD EPYC).", "ωB97X-D3(BJ) relaxation of a complex, in PySCF (29 atoms): 5,257 s on 16 vCPUs (AMD EPYC)."]}